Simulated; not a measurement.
{"formula": "Lu3AuO6", "space_group": "P-1", "property": "effective masses", "method": {"name": "r²SCAN without spin–orbit coupling or phonons, as the bare bands' conductivity masses, averaged over each edge's carriers at 300 K", "program": "The DFT code and BoltzTraP2 26.3.1", "known_error": "We have no test on the edges of a gap that may lie between d levels, whose masses depend strongly on the functional."}, "notes": ["A carrier's mass is the harmonic mean over directions.", "The distance to the next band is the least at one k-point, among the states within 0.1 eV of the edge.", "Spin–orbit coupling on its heavy atoms can change the masses markedly.", "r²SCAN puts lutetium's filled 4f level too high, so it may form the valence top here or mix into it, where a real crystal's doesn't.", "Coordinates of k are in the reciprocal axes of the conventional cell.", "The remaining notes are on the crystal's structure and ground state.", "In our tests on compounds of Rh, Ir, Pd, Pt or Au with oxygen or a halogen, the gap in r²SCAN was typically 30 to 50% narrower than HSE06's, which may itself be too wide."], "caution": "Some of these results are doubtful; see the notes after them.", "values": {"electron_mass_mₑ": 2.0, "electron_masses_by_direction_mₑ": {"at 9° from the normal to the ac plane": 0.98, "at 12° from [101]": 2.9, "at 29° from [10−1]": 5.8}, "electron_density_of_states_mass_mₑ": 2.3, "effective_density_of_conduction_states_at_300_K_per_cm3": 9e+19, "conduction_bottom_at": "zone-boundary point k = (0, 0.5, 0)", "distance_to_the_next_conduction_band_eV": 3.24, "hole_mass_mₑ": 2.0, "hole_masses_by_direction_mₑ": {"at 2° from b": 0.83, "at 4° from a": 6.2, "normal to the ab plane": 9.9}, "hole_density_of_states_mass_mₑ": 5.9, "effective_density_of_valence_states_at_300_K_per_cm3": 3.6e+20, "valence_top_at": "Γ", "distance_to_the_next_valence_band_eV": 0.12}, "structure": {"cell": {"a": 3.471, "b": 5.456, "c": 6.958, "alpha": 89.3, "beta": 77.42, "gamma": 88.74}, "sites": [["Lu", "1a", 0, 0, 0], ["Lu", "2i", 0.3883, 0.5314, 0.2626], ["Au", "1b", 0, 0, 0.5], ["O", "2i", 0.1275, 0.1988, 0.7162], ["O", "2i", 0.1681, 0.6779, 0.6032], ["O", "2i", 0.4748, 0.2564, 0.0334]], "relaxed_in": "r²SCAN", "starting_structure": "a guess, made by putting other elements into another crystal's structure, and relaxing or resizing it with learned potentials"}, "ground_state": {"method": "r²SCAN", "program": "dft", "energy_above_hull_meV_per_atom": 0, "magnetic_order": "none"}, "notes_on_the_results": {"notes": ["HSE06 puts the valence top at zone-boundary point k = (0.5, 0.5, 0.5), so the holes' masses may differ from these."]}, "run_times": {"this_property": ["r²SCAN single point with band energies, 5 runs (10 atoms, 84 k-points): from 7 s (bands at 202 k-points) to 29 s (bands at 320 k-points) on 16 vCPUs, summing to 73 s.", "BoltzTraP2, band interpolation and Boltzmann transport (10 atoms, 4 bands, 731 irreducible k-points): 17 s on 4 vCPUs (AMD EPYC).", "Together these used 21 vCPU-minutes."]}}